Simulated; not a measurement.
{"series": "Thermal ALD on CoAl(110) with Al(CH3)3", "what_changes": "the metal's precursor", "about": "These values are gathered from the members' own records, and the series may have further members that aren't given here. A pair of members is compared in the methods that have both. The methods disagree on it if two put it in opposite orders, each by more than any stated margin, and it's otherwise too close to tell if one is within that margin. Signs are counted likewise. A percentage is null where the mean size is within the margin. Agreement between methods doesn't show that they're right.", "quantities": [{"quantity": "the lowest temperature at which the precursor by itself goes on depositing its metal, or a carbide, nitride, oxide or phosphide of it, in K", "methods_and_checks": ["Our own mean-field simulations of thermal ALD on one face of the film, every 25 °C from 50 to 650 °C, with rate constants from plane-wave DFT: rev-vdW-DF2's structures and vibrations, and each functional's single points. Doses are 10 Pa of the precursor for 2 s and 100 Pa of each co-reactant for 10 s. optB88-vdW is close kin to rev-vdW-DF2, and RPBE has no dispersion, which can give a molecule a false barrier to landing. The model has only the film's own surface and buries free carbon only where a quantity says so, so it can miss the decomposition that ends a real window. It assumes that by-products never return, so that an uphill cycle can run, that a dose of Si or B limits itself, and that just one layer of a compound film can react in a cycle, and mixes freely. It also assumes that H and a co-reactant's own species don't crowd the precursor's, though in DFT's layers they do. Many windows rest on that, so a note gives rev-vdW-DF2's value with shared crowding where it differs. Each cycle has its own list of steps, whose choice can change a carbon-bearing precursor's growth hundreds of times, and decide whether there is any. A full layer can jam, since a step's products need their whole size in it, which can give a false lack of growth. Growth can be very sensitive to those sizes: making one residue 7% smaller cut one cycle's a hundredfold, and giving fragments that differ only in H their own sizes, in place of one, moved some onsets by over 200 K, in several functionals alike. Growth counts as the film's where it's near its composition, the precursor doesn't go on depositing with its residues, and no one foreign solid stays favoured, with over one atom a nm² of its foreign elements on the face, through all the doses (in unlimited growth, the precursor's) of the last cycle, or of most of the last ones where they swing. One usually is after some dose, so a real film may be impure. Growth doesn't count as self-limited where a longer dose of the precursor, or of a co-reactant with Al or Zn, was found to raise the deposit steeply, to several layers. All four functionals put every checked deposition from a halide, a carbonyl or RuO4 too far uphill, by about half of its enthalpy's mean size, so a lack of growth, or etching, may be false even where they agree. This model missed our pass mark against published processes (70% of each outcome right, and temperatures within 50 K, better than guessing their median and 75% in order). So did an earlier version, whose cases guided its changes. It ran at its own doses, on flat faces, and is fitted to no case, but wasn't built blind to any. Growth counted, self-limited or not, at any temperature that the paper tried, unless one foreign solid stayed favoured. The figures are rev-vdW-DF2's. Its new cases are too few for a pass. Of 6 processes that grew the metal, it grew it in 3, but all of those are just old cases with one more dose. In 6 that grew an oxide or a nitride, it grew no metal, but nothing else either. For 7 precursors, its temperatures of decomposition were a mean 219 K from the published ones (42% of the absolute temperature; +162 K with its sign), or 120 K (23%; +40 K) if their carbon can become graphite, against 85 K for guessing their median. Many of the published ones are only upper bounds, and one is disputed. On the old cases, which are no test of the changes, it grew the metal in 19 of the 24 that did (RPBE in 4, and rev-vdW-DF2 in 2 if every adsorbate crowds every other), and wrongly in 3 of the 11 that didn't. It was off by 78 K (16%; +58 K) in 18 lowest reported temperatures of growth, against 47 K for guessing, and by 267 K (50%; +255 K) in 8 of decomposition, or 126 K (24%; +37 K) with graphite, against 86 K. Temperatures outside 50 to 650 °C count as those ends, and without graphite 9 of the 15 precursors didn't decompose below 650 °C. Most of the processes that grew the metal burn the ligands of Ru, Rh or Ir, and none confirms the model's growth from a chloride, or of a silicide or an aluminide. The model also missed our pass mark on published processes for Co, Cu, Ni, Pt, W and four nitrides, with no silicide or aluminide among them. They were listed beforehand, but the model was then changed after runs on closely related cycles, and a few weren't calculated. In rev-vdW-DF2 it grew the metal in 13 of 15 that did (7 if every adsorbate crowds every other, and 4 in RPBE), though two of those were only a Cu precursor's own decomposition. The count stayed at 13 until more of nitrogen's steps were added, which made it 14, but that came after these results had been seen, so the gain is no test. It grew the metal in just 2 of 12 more that had been set aside as poorer tests. It grew a conducting nitride in 2 of 10 that did, and only from 450 °C. Of 28 that gave an oxide, another nitride or nothing, it wrongly grew the conductor in 11 (4 with that crowding), and nothing in 14. With O₂ or O₃ as the only co-reactant, all 12 processes of Co, Cu, Ni and W really gave oxides, but it gave the metal in 7. It was off by a mean 122 K (23% of the absolute temperature; +89 K with its sign) in 11 lowest reported temperatures of growth, most of all on the nitrides, against 79 K for guessing their median. In 11 temperatures of decomposition, many only bounds and none on Cu or Ni, it was off by 264 K (51%; +264 K), or 135 K (26%; +84 K) with graphite, against 66 K. Those figures count as 650 °C the 2 that didn't grow below that, and the 7 that didn't decompose (1 with graphite)."], "members": [{"member": "Co(CH2CHCH2)(CO)3", "note": "No temperature can be given in RPBE. With shared crowding, 448 K. Any metal from the precursor by itself grows at this compound face's rates, though it would soon cover the face, so such growth may be false. The precursor's carbon has no sink in the model's main runs, so any that stays shuts the face, and limits the growth by assumption. A lack of deposition by the precursor alone, or a window's upper end, is therefore no sign that it's stable. In the other limit, if its carbon can also become graphite with no barrier, which may be too easy, the precursor alone first goes on depositing at 150 °C in rev-vdW-DF2. Only bare C atoms and chains become graphite, so any other fragments can jam the face, and delay that by over 100 K.", "rev-vdW-DF2": 423.0, "r²SCAN+rVV10": 498.0, "optB88-vdW": 398.0}, {"member": "Co(CO)3(NO)", "note": "No temperature can be given in rev-vdW-DF2, r²SCAN+rVV10 and optB88-vdW. Any metal from the precursor by itself grows at this compound face's rates, though it would soon cover the face, so such growth may be false. The precursor's carbon has no sink in the model's main runs, so any that stays shuts the face, and limits the growth by assumption. A lack of deposition by the precursor alone, or a window's upper end, is therefore no sign that it's stable. In the other limit, if its carbon can also become graphite with no barrier, which may be too easy, the precursor alone still stops up to 650 °C in rev-vdW-DF2. Other residues, or fragments that don't reach bare C, can still shut the face, so that is no sign of stability either. Near or below the simulated amounts of N*, DFT's layers rebuild the face or react, so their saturation is unsure, and a real face may go on reacting.", "RPBE": 848.0}, {"member": "Co(EtCp)2", "note": "No temperature can be given in rev-vdW-DF2, r²SCAN+rVV10, optB88-vdW and RPBE. The precursor's carbon has no sink in the model's main runs, so any that stays shuts the face, and limits the growth by assumption. A lack of deposition by the precursor alone, or a window's upper end, is therefore no sign that it's stable. In the other limit, if its carbon can also become graphite with no barrier, which may be too easy, the precursor alone first goes on depositing at 550 °C in rev-vdW-DF2. Only bare C atoms and chains become graphite, so any other fragments can jam the face, and delay that by over 100 K."}, {"member": "Co(Me-amd)2", "note": "No temperature can be given in rev-vdW-DF2, r²SCAN+rVV10, optB88-vdW and RPBE. The precursor's carbon has no sink in the model's main runs, so any that stays shuts the face, and limits the growth by assumption. A lack of deposition by the precursor alone, or a window's upper end, is therefore no sign that it's stable. In the other limit, if its carbon can also become graphite with no barrier, which may be too easy, the precursor alone first goes on depositing at 150 °C in rev-vdW-DF2. Only bare C atoms and chains become graphite, so any other fragments can jam the face, and delay that by over 100 K. Each functional takes free Co(Me-amd)2 at its own lowest spin, with 1 unpaired electron in rev-vdW-DF2, but 3 in r²SCAN+rVV10. On the face they all began from rev-vdW-DF2's spin, so one that favours another may bind it too weakly, by up to several tenths of an eV."}, {"member": "Co(acac)2", "note": "No temperature can be given in rev-vdW-DF2, r²SCAN+rVV10, optB88-vdW and RPBE. The precursor's carbon has no sink in the model's main runs, so any that stays shuts the face, and limits the growth by assumption. A lack of deposition by the precursor alone, or a window's upper end, is therefore no sign that it's stable. In the other limit, if its carbon can also become graphite with no barrier, which may be too easy, the precursor alone first goes on depositing at 600 °C in rev-vdW-DF2. Only bare C atoms and chains become graphite, so any other fragments can jam the face, and delay that by over 100 K. Each functional takes free Co(acac)2 at its own lowest spin, with 1 unpaired electron in rev-vdW-DF2, but 3 in r²SCAN+rVV10. On the face they all began from rev-vdW-DF2's spin, so one that favours another may bind it too weakly, by up to several tenths of an eV."}, {"member": "Co(acac)3", "note": "No temperature can be given in rev-vdW-DF2, r²SCAN+rVV10, optB88-vdW and RPBE. The precursor's carbon has no sink in the model's main runs, so any that stays shuts the face, and limits the growth by assumption. A lack of deposition by the precursor alone, or a window's upper end, is therefore no sign that it's stable. In the other limit, if its carbon can also become graphite with no barrier, which may be too easy, the precursor alone first goes on depositing at 550 °C in rev-vdW-DF2. Only bare C atoms and chains become graphite, so any other fragments can jam the face, and delay that by over 100 K."}, {"member": "Co(iPr-amd)2", "note": "No temperature can be given in rev-vdW-DF2, r²SCAN+rVV10, optB88-vdW and RPBE. As the precursor lands, a ligand already lets go of much of its hold on the metal, so its binding includes that, and its first barriers aren't those of the whole molecule. Whether a search finds such a form is partly chance, and can make similar precursors' binding differ by over 2 eV. The precursor's carbon has no sink in the model's main runs, so any that stays shuts the face, and limits the growth by assumption. A lack of deposition by the precursor alone, or a window's upper end, is therefore no sign that it's stable. In the other limit, if its carbon can also become graphite with no barrier, which may be too easy, the precursor alone first goes on depositing at 475 °C in rev-vdW-DF2. Only bare C atoms and chains become graphite, so any other fragments can jam the face, and delay that by over 100 K. Each functional takes free Co(iPr-amd)2 at its own lowest spin, with 1 unpaired electron in rev-vdW-DF2, but 3 in r²SCAN+rVV10 and 3 in RPBE. On the face they all began from rev-vdW-DF2's spin, so one that favours another may bind it too weakly, by up to several tenths of an eV."}, {"member": "Co(iPr-dad)2", "note": "No temperature can be given in rev-vdW-DF2, r²SCAN+rVV10, optB88-vdW and RPBE. The precursor's carbon has no sink in the model's main runs, so any that stays shuts the face, and limits the growth by assumption. A lack of deposition by the precursor alone, or a window's upper end, is therefore no sign that it's stable. In the other limit, if its carbon can also become graphite with no barrier, which may be too easy, the precursor alone first goes on depositing at 475 °C in rev-vdW-DF2. Only bare C atoms and chains become graphite, so any other fragments can jam the face, and delay that by over 100 K."}, {"member": "Co(tmeda)Cl2", "note": "No temperature can be given in rev-vdW-DF2, r²SCAN+rVV10, optB88-vdW and RPBE. The precursor's carbon has no sink in the model's main runs, so any that stays shuts the face, and limits the growth by assumption. A lack of deposition by the precursor alone, or a window's upper end, is therefore no sign that it's stable. In the other limit, if its carbon can also become graphite with no barrier, which may be too easy, the precursor alone first goes on depositing at 500 °C in rev-vdW-DF2. Only bare C atoms and chains become graphite, so any other fragments can jam the face, and delay that by over 100 K."}, {"member": "Co2(CO)8", "note": "Perhaps lower in optB88-vdW and RPBE. Any metal from the precursor by itself grows at this compound face's rates, though it would soon cover the face, so such growth may be false. The precursor's carbon has no sink in the model's main runs, so any that stays shuts the face, and limits the growth by assumption. A lack of deposition by the precursor alone, or a window's upper end, is therefore no sign that it's stable. In the other limit, if its carbon can also become graphite with no barrier, which may be too easy, the precursor alone first goes on depositing at 75 °C in rev-vdW-DF2. Only bare C atoms and chains become graphite, so any other fragments can jam the face, and delay that by over 100 K.", "rev-vdW-DF2": 348.0, "r²SCAN+rVV10": 373.0, "optB88-vdW": 323.0, "RPBE": 323.0}, {"member": "CoCl2", "note": "None up to 923 K in r²SCAN+rVV10 and RPBE. For this halide the functionals may err downhill. rev-vdW-DF2's enthalpy of 1/2 [CoCl2]2(g) → Co(s) + Cl2(g) at 25 °C is 0.99 eV, 40% under ωB97M-V's 1.66 (which uses the metal's measured sublimation), and optB88-vdW's is near it. So their growth, above all by the precursor alone, may be false or begin too cold. Any metal from the precursor by itself grows at this compound face's rates, though it would soon cover the face, so such growth may be false. In rev-vdW-DF2 CoCl2's dose is over 10,000 times its vapour pressure at 50 to 225 °C, so it would probably just condense there. The model doesn't let it, so any growth there may be false.", "rev-vdW-DF2": 573.0, "optB88-vdW": 598.0}, {"member": "CoCp(CO)2", "note": "No temperature can be given in rev-vdW-DF2, r²SCAN+rVV10, optB88-vdW and RPBE. The precursor's carbon has no sink in the model's main runs, so any that stays shuts the face, and limits the growth by assumption. A lack of deposition by the precursor alone, or a window's upper end, is therefore no sign that it's stable. In the other limit, if its carbon can also become graphite with no barrier, which may be too easy, the precursor alone first goes on depositing at 350 °C in rev-vdW-DF2. Only bare C atoms and chains become graphite, so any other fragments can jam the face, and delay that by over 100 K."}, {"member": "CoCp2", "note": "No temperature can be given in rev-vdW-DF2, r²SCAN+rVV10, optB88-vdW and RPBE. The precursor's carbon has no sink in the model's main runs, so any that stays shuts the face, and limits the growth by assumption. A lack of deposition by the precursor alone, or a window's upper end, is therefore no sign that it's stable. In the other limit, if its carbon can also become graphite with no barrier, which may be too easy, the precursor alone first goes on depositing at 325 °C in rev-vdW-DF2. Only bare C atoms and chains become graphite, so any other fragments can jam the face, and delay that by over 100 K."}, {"member": "CoH(PF3)4", "note": "None up to 923 K in RPBE. Any metal from the precursor by itself grows at this compound face's rates, though it would soon cover the face, so such growth may be false. AlF leaves as fast as its vapour pressure in the model allows at 275 °C in rev-vdW-DF2. That rate is an upper bound, and the pressure can be several powers of ten off, so any etching, onset or end of growth there is unsure.", "rev-vdW-DF2": 773.0, "r²SCAN+rVV10": 898.0, "optB88-vdW": 723.0}], "agreement": {"margin": 25.0, "all methods but RPBE": {"on_each_member's_sign": {"agree": 4, "disagree": 0}, "on_each_pair's_order": {"agree": 6, "disagree": 0}}, "all methods": {"on_each_member's_sign": {"agree": 4, "disagree": 0}, "on_each_pair's_order": {"agree": 6, "disagree": 0}}, "optB88-vdW against rev-vdW-DF2": {"on_each_member's_sign": {"agree": 4, "disagree": 0}, "on_each_pair's_order": {"agree": 6, "disagree": 0}, "mean_difference": -18.8, "mean_absolute_difference_as_percent_of_the_mean_size": 5.9, "mean_absolute_difference_in_changes_between_members_as_percent_of_their_mean_size": 15.8}, "r²SCAN+rVV10 against rev-vdW-DF2": {"on_each_member's_sign": {"agree": 3, "disagree": 0}, "on_each_pair's_order": {"agree": 3, "disagree": 0}, "mean_difference": 75.0, "mean_absolute_difference_as_percent_of_the_mean_size": 14.6, "mean_absolute_difference_in_changes_between_members_as_percent_of_their_mean_size": 23.5}}}, {"quantity": "the lowest temperature at which one dose of the precursor by itself leaves a C atom a nm² in broken ligands, in K", "methods_and_checks": ["Our own mean-field simulations of thermal ALD on one face of the film, every 25 °C from 50 to 650 °C, with rate constants from plane-wave DFT: rev-vdW-DF2's structures and vibrations, and each functional's single points. Doses are 10 Pa of the precursor for 2 s and 100 Pa of each co-reactant for 10 s. optB88-vdW is close kin to rev-vdW-DF2, and RPBE has no dispersion, which can give a molecule a false barrier to landing. The model has only the film's own surface and buries free carbon only where a quantity says so, so it can miss the decomposition that ends a real window. It assumes that by-products never return, so that an uphill cycle can run, that a dose of Si or B limits itself, and that just one layer of a compound film can react in a cycle, and mixes freely. It also assumes that H and a co-reactant's own species don't crowd the precursor's, though in DFT's layers they do. Many windows rest on that, so a note gives rev-vdW-DF2's value with shared crowding where it differs. Each cycle has its own list of steps, whose choice can change a carbon-bearing precursor's growth hundreds of times, and decide whether there is any. A full layer can jam, since a step's products need their whole size in it, which can give a false lack of growth. Growth can be very sensitive to those sizes: making one residue 7% smaller cut one cycle's a hundredfold, and giving fragments that differ only in H their own sizes, in place of one, moved some onsets by over 200 K, in several functionals alike. Growth counts as the film's where it's near its composition, the precursor doesn't go on depositing with its residues, and no one foreign solid stays favoured, with over one atom a nm² of its foreign elements on the face, through all the doses (in unlimited growth, the precursor's) of the last cycle, or of most of the last ones where they swing. One usually is after some dose, so a real film may be impure. Growth doesn't count as self-limited where a longer dose of the precursor, or of a co-reactant with Al or Zn, was found to raise the deposit steeply, to several layers. All four functionals put every checked deposition from a halide, a carbonyl or RuO4 too far uphill, by about half of its enthalpy's mean size, so a lack of growth, or etching, may be false even where they agree. This model missed our pass mark against published processes (70% of each outcome right, and temperatures within 50 K, better than guessing their median and 75% in order). So did an earlier version, whose cases guided its changes. It ran at its own doses, on flat faces, and is fitted to no case, but wasn't built blind to any. Growth counted, self-limited or not, at any temperature that the paper tried, unless one foreign solid stayed favoured. The figures are rev-vdW-DF2's. Its new cases are too few for a pass. Of 6 processes that grew the metal, it grew it in 3, but all of those are just old cases with one more dose. In 6 that grew an oxide or a nitride, it grew no metal, but nothing else either. For 7 precursors, its temperatures of decomposition were a mean 219 K from the published ones (42% of the absolute temperature; +162 K with its sign), or 120 K (23%; +40 K) if their carbon can become graphite, against 85 K for guessing their median. Many of the published ones are only upper bounds, and one is disputed. On the old cases, which are no test of the changes, it grew the metal in 19 of the 24 that did (RPBE in 4, and rev-vdW-DF2 in 2 if every adsorbate crowds every other), and wrongly in 3 of the 11 that didn't. It was off by 78 K (16%; +58 K) in 18 lowest reported temperatures of growth, against 47 K for guessing, and by 267 K (50%; +255 K) in 8 of decomposition, or 126 K (24%; +37 K) with graphite, against 86 K. Temperatures outside 50 to 650 °C count as those ends, and without graphite 9 of the 15 precursors didn't decompose below 650 °C. Most of the processes that grew the metal burn the ligands of Ru, Rh or Ir, and none confirms the model's growth from a chloride, or of a silicide or an aluminide. The model also missed our pass mark on published processes for Co, Cu, Ni, Pt, W and four nitrides, with no silicide or aluminide among them. They were listed beforehand, but the model was then changed after runs on closely related cycles, and a few weren't calculated. In rev-vdW-DF2 it grew the metal in 13 of 15 that did (7 if every adsorbate crowds every other, and 4 in RPBE), though two of those were only a Cu precursor's own decomposition. The count stayed at 13 until more of nitrogen's steps were added, which made it 14, but that came after these results had been seen, so the gain is no test. It grew the metal in just 2 of 12 more that had been set aside as poorer tests. It grew a conducting nitride in 2 of 10 that did, and only from 450 °C. Of 28 that gave an oxide, another nitride or nothing, it wrongly grew the conductor in 11 (4 with that crowding), and nothing in 14. With O₂ or O₃ as the only co-reactant, all 12 processes of Co, Cu, Ni and W really gave oxides, but it gave the metal in 7. It was off by a mean 122 K (23% of the absolute temperature; +89 K with its sign) in 11 lowest reported temperatures of growth, most of all on the nitrides, against 79 K for guessing their median. In 11 temperatures of decomposition, many only bounds and none on Cu or Ni, it was off by 264 K (51%; +264 K), or 135 K (26%; +84 K) with graphite, against 66 K. Those figures count as 650 °C the 2 that didn't grow below that, and the 7 that didn't decompose (1 with graphite)."], "members": [{"member": "Co(CH2CHCH2)(CO)3", "note": "None up to 923 K in RPBE. Perhaps lower in rev-vdW-DF2, r²SCAN+rVV10 and optB88-vdW. Any metal from the precursor by itself grows at this compound face's rates, though it would soon cover the face, so such growth may be false. The precursor's carbon has no sink in the model's main runs, so any that stays shuts the face, and limits the growth by assumption. A lack of deposition by the precursor alone, or a window's upper end, is therefore no sign that it's stable. In the other limit, if its carbon can also become graphite with no barrier, which may be too easy, the precursor alone first goes on depositing at 150 °C in rev-vdW-DF2. Only bare C atoms and chains become graphite, so any other fragments can jam the face, and delay that by over 100 K.", "rev-vdW-DF2": 323.0, "r²SCAN+rVV10": 323.0, "optB88-vdW": 323.0}, {"member": "Co(CO)3(NO)", "note": "None up to 923 K in rev-vdW-DF2, r²SCAN+rVV10, optB88-vdW and RPBE. Any metal from the precursor by itself grows at this compound face's rates, though it would soon cover the face, so such growth may be false. The precursor's carbon has no sink in the model's main runs, so any that stays shuts the face, and limits the growth by assumption. A lack of deposition by the precursor alone, or a window's upper end, is therefore no sign that it's stable. In the other limit, if its carbon can also become graphite with no barrier, which may be too easy, the precursor alone still stops up to 650 °C in rev-vdW-DF2. Other residues, or fragments that don't reach bare C, can still shut the face, so that is no sign of stability either. Near or below the simulated amounts of N*, DFT's layers rebuild the face or react, so their saturation is unsure, and a real face may go on reacting."}, {"member": "Co(EtCp)2", "note": "None up to 923 K in RPBE. Perhaps lower in rev-vdW-DF2, r²SCAN+rVV10 and optB88-vdW. The precursor's carbon has no sink in the model's main runs, so any that stays shuts the face, and limits the growth by assumption. A lack of deposition by the precursor alone, or a window's upper end, is therefore no sign that it's stable. In the other limit, if its carbon can also become graphite with no barrier, which may be too easy, the precursor alone first goes on depositing at 550 °C in rev-vdW-DF2. Only bare C atoms and chains become graphite, so any other fragments can jam the face, and delay that by over 100 K.", "rev-vdW-DF2": 323.0, "r²SCAN+rVV10": 323.0, "optB88-vdW": 323.0}, {"member": "Co(Me-amd)2", "note": "Perhaps lower in rev-vdW-DF2, r²SCAN+rVV10, optB88-vdW and RPBE. The precursor's carbon has no sink in the model's main runs, so any that stays shuts the face, and limits the growth by assumption. A lack of deposition by the precursor alone, or a window's upper end, is therefore no sign that it's stable. In the other limit, if its carbon can also become graphite with no barrier, which may be too easy, the precursor alone first goes on depositing at 150 °C in rev-vdW-DF2. Only bare C atoms and chains become graphite, so any other fragments can jam the face, and delay that by over 100 K. Each functional takes free Co(Me-amd)2 at its own lowest spin, with 1 unpaired electron in rev-vdW-DF2, but 3 in r²SCAN+rVV10. On the face they all began from rev-vdW-DF2's spin, so one that favours another may bind it too weakly, by up to several tenths of an eV.", "rev-vdW-DF2": 323.0, "r²SCAN+rVV10": 323.0, "optB88-vdW": 323.0, "RPBE": 323.0}, {"member": "Co(acac)2", "note": "None up to 923 K in RPBE. Perhaps lower in rev-vdW-DF2, r²SCAN+rVV10 and optB88-vdW. The precursor's carbon has no sink in the model's main runs, so any that stays shuts the face, and limits the growth by assumption. A lack of deposition by the precursor alone, or a window's upper end, is therefore no sign that it's stable. In the other limit, if its carbon can also become graphite with no barrier, which may be too easy, the precursor alone first goes on depositing at 600 °C in rev-vdW-DF2. Only bare C atoms and chains become graphite, so any other fragments can jam the face, and delay that by over 100 K. Each functional takes free Co(acac)2 at its own lowest spin, with 1 unpaired electron in rev-vdW-DF2, but 3 in r²SCAN+rVV10. On the face they all began from rev-vdW-DF2's spin, so one that favours another may bind it too weakly, by up to several tenths of an eV.", "rev-vdW-DF2": 323.0, "r²SCAN+rVV10": 323.0, "optB88-vdW": 323.0}, {"member": "Co(acac)3", "note": "None up to 923 K in RPBE. Perhaps lower in rev-vdW-DF2, r²SCAN+rVV10 and optB88-vdW. The precursor's carbon has no sink in the model's main runs, so any that stays shuts the face, and limits the growth by assumption. A lack of deposition by the precursor alone, or a window's upper end, is therefore no sign that it's stable. In the other limit, if its carbon can also become graphite with no barrier, which may be too easy, the precursor alone first goes on depositing at 550 °C in rev-vdW-DF2. Only bare C atoms and chains become graphite, so any other fragments can jam the face, and delay that by over 100 K.", "rev-vdW-DF2": 323.0, "r²SCAN+rVV10": 323.0, "optB88-vdW": 323.0}, {"member": "Co(iPr-amd)2", "note": "None up to 923 K in RPBE. Perhaps lower in rev-vdW-DF2, r²SCAN+rVV10 and optB88-vdW. As the precursor lands, a ligand already lets go of much of its hold on the metal, so its binding includes that, and its first barriers aren't those of the whole molecule. Whether a search finds such a form is partly chance, and can make similar precursors' binding differ by over 2 eV. The precursor's carbon has no sink in the model's main runs, so any that stays shuts the face, and limits the growth by assumption. A lack of deposition by the precursor alone, or a window's upper end, is therefore no sign that it's stable. In the other limit, if its carbon can also become graphite with no barrier, which may be too easy, the precursor alone first goes on depositing at 475 °C in rev-vdW-DF2. Only bare C atoms and chains become graphite, so any other fragments can jam the face, and delay that by over 100 K. Each functional takes free Co(iPr-amd)2 at its own lowest spin, with 1 unpaired electron in rev-vdW-DF2, but 3 in r²SCAN+rVV10 and 3 in RPBE. On the face they all began from rev-vdW-DF2's spin, so one that favours another may bind it too weakly, by up to several tenths of an eV.", "rev-vdW-DF2": 323.0, "r²SCAN+rVV10": 323.0, "optB88-vdW": 323.0}, {"member": "Co(iPr-dad)2", "note": "None up to 923 K in RPBE. Perhaps lower in rev-vdW-DF2, r²SCAN+rVV10 and optB88-vdW. The precursor's carbon has no sink in the model's main runs, so any that stays shuts the face, and limits the growth by assumption. A lack of deposition by the precursor alone, or a window's upper end, is therefore no sign that it's stable. In the other limit, if its carbon can also become graphite with no barrier, which may be too easy, the precursor alone first goes on depositing at 475 °C in rev-vdW-DF2. Only bare C atoms and chains become graphite, so any other fragments can jam the face, and delay that by over 100 K.", "rev-vdW-DF2": 323.0, "r²SCAN+rVV10": 323.0, "optB88-vdW": 323.0}, {"member": "Co(tmeda)Cl2", "note": "None up to 923 K in RPBE. Perhaps lower in rev-vdW-DF2, r²SCAN+rVV10 and optB88-vdW. The precursor's carbon has no sink in the model's main runs, so any that stays shuts the face, and limits the growth by assumption. A lack of deposition by the precursor alone, or a window's upper end, is therefore no sign that it's stable. In the other limit, if its carbon can also become graphite with no barrier, which may be too easy, the precursor alone first goes on depositing at 500 °C in rev-vdW-DF2. Only bare C atoms and chains become graphite, so any other fragments can jam the face, and delay that by over 100 K.", "rev-vdW-DF2": 323.0, "r²SCAN+rVV10": 323.0, "optB88-vdW": 323.0}, {"member": "Co2(CO)8", "note": "None up to 923 K in RPBE. Any metal from the precursor by itself grows at this compound face's rates, though it would soon cover the face, so such growth may be false. The precursor's carbon has no sink in the model's main runs, so any that stays shuts the face, and limits the growth by assumption. A lack of deposition by the precursor alone, or a window's upper end, is therefore no sign that it's stable. In the other limit, if its carbon can also become graphite with no barrier, which may be too easy, the precursor alone first goes on depositing at 75 °C in rev-vdW-DF2. Only bare C atoms and chains become graphite, so any other fragments can jam the face, and delay that by over 100 K.", "rev-vdW-DF2": 848.0, "r²SCAN+rVV10": 898.0, "optB88-vdW": 823.0}, {"member": "CoCp(CO)2", "note": "Perhaps lower in rev-vdW-DF2, r²SCAN+rVV10 and optB88-vdW. The precursor's carbon has no sink in the model's main runs, so any that stays shuts the face, and limits the growth by assumption. A lack of deposition by the precursor alone, or a window's upper end, is therefore no sign that it's stable. In the other limit, if its carbon can also become graphite with no barrier, which may be too easy, the precursor alone first goes on depositing at 350 °C in rev-vdW-DF2. Only bare C atoms and chains become graphite, so any other fragments can jam the face, and delay that by over 100 K.", "rev-vdW-DF2": 323.0, "r²SCAN+rVV10": 323.0, "optB88-vdW": 323.0, "RPBE": 448.0}, {"member": "CoCp2", "note": "None up to 923 K in RPBE. Perhaps lower in rev-vdW-DF2, r²SCAN+rVV10 and optB88-vdW. The precursor's carbon has no sink in the model's main runs, so any that stays shuts the face, and limits the growth by assumption. A lack of deposition by the precursor alone, or a window's upper end, is therefore no sign that it's stable. In the other limit, if its carbon can also become graphite with no barrier, which may be too easy, the precursor alone first goes on depositing at 325 °C in rev-vdW-DF2. Only bare C atoms and chains become graphite, so any other fragments can jam the face, and delay that by over 100 K.", "rev-vdW-DF2": 323.0, "r²SCAN+rVV10": 323.0, "optB88-vdW": 323.0}], "agreement": {"margin": 25.0, "all methods but RPBE": {"on_each_member's_sign": {"agree": 11, "disagree": 0}, "on_each_pair's_order": {"agree": 10, "disagree": 0, "too_close_to_tell": 45}}, "all methods": {"on_each_member's_sign": {"agree": 11, "disagree": 0}, "on_each_pair's_order": {"agree": 10, "disagree": 0, "too_close_to_tell": 45}}, "r²SCAN+rVV10 against rev-vdW-DF2": {"on_each_member's_sign": {"agree": 11, "disagree": 0}, "on_each_pair's_order": {"agree": 10, "disagree": 0, "too_close_to_tell": 45}, "mean_difference": 4.55, "mean_absolute_difference_as_percent_of_the_mean_size": 1.2, "mean_absolute_difference_in_changes_between_members_as_percent_of_their_mean_size": 9.5}, "optB88-vdW against rev-vdW-DF2": {"on_each_member's_sign": {"agree": 11, "disagree": 0}, "on_each_pair's_order": {"agree": 10, "disagree": 0, "too_close_to_tell": 45}, "mean_difference": -2.27, "mean_absolute_difference_as_percent_of_the_mean_size": 0.6, "mean_absolute_difference_in_changes_between_members_as_percent_of_their_mean_size": 4.8}, "RPBE against rev-vdW-DF2": {"on_each_member's_sign": {"agree": 2, "disagree": 0}, "on_each_pair's_order": {"agree": 0, "disagree": 0, "too_close_to_tell": 1}, "mean_difference": 62.5, "mean_absolute_difference_as_percent_of_the_mean_size": 19.3, "mean_absolute_difference_in_changes_between_members_as_percent_of_their_mean_size": null}}}, {"quantity": "the lowest temperature at which the precursor by itself goes on depositing if its carbon can also become graphite with no barrier, in K", "methods_and_checks": ["Our own mean-field simulations of thermal ALD on one face of the film, every 25 °C from 50 to 650 °C, with rate constants from plane-wave DFT: rev-vdW-DF2's structures and vibrations, and each functional's single points. Doses are 10 Pa of the precursor for 2 s and 100 Pa of each co-reactant for 10 s. optB88-vdW is close kin to rev-vdW-DF2, and RPBE has no dispersion, which can give a molecule a false barrier to landing. The model has only the film's own surface and buries free carbon only where a quantity says so, so it can miss the decomposition that ends a real window. It assumes that by-products never return, so that an uphill cycle can run, that a dose of Si or B limits itself, and that just one layer of a compound film can react in a cycle, and mixes freely. It also assumes that H and a co-reactant's own species don't crowd the precursor's, though in DFT's layers they do. Many windows rest on that, so a note gives rev-vdW-DF2's value with shared crowding where it differs. Each cycle has its own list of steps, whose choice can change a carbon-bearing precursor's growth hundreds of times, and decide whether there is any. A full layer can jam, since a step's products need their whole size in it, which can give a false lack of growth. Growth can be very sensitive to those sizes: making one residue 7% smaller cut one cycle's a hundredfold, and giving fragments that differ only in H their own sizes, in place of one, moved some onsets by over 200 K, in several functionals alike. Growth counts as the film's where it's near its composition, the precursor doesn't go on depositing with its residues, and no one foreign solid stays favoured, with over one atom a nm² of its foreign elements on the face, through all the doses (in unlimited growth, the precursor's) of the last cycle, or of most of the last ones where they swing. One usually is after some dose, so a real film may be impure. Growth doesn't count as self-limited where a longer dose of the precursor, or of a co-reactant with Al or Zn, was found to raise the deposit steeply, to several layers. All four functionals put every checked deposition from a halide, a carbonyl or RuO4 too far uphill, by about half of its enthalpy's mean size, so a lack of growth, or etching, may be false even where they agree. This model missed our pass mark against published processes (70% of each outcome right, and temperatures within 50 K, better than guessing their median and 75% in order). So did an earlier version, whose cases guided its changes. It ran at its own doses, on flat faces, and is fitted to no case, but wasn't built blind to any. Growth counted, self-limited or not, at any temperature that the paper tried, unless one foreign solid stayed favoured. The figures are rev-vdW-DF2's. Its new cases are too few for a pass. Of 6 processes that grew the metal, it grew it in 3, but all of those are just old cases with one more dose. In 6 that grew an oxide or a nitride, it grew no metal, but nothing else either. For 7 precursors, its temperatures of decomposition were a mean 219 K from the published ones (42% of the absolute temperature; +162 K with its sign), or 120 K (23%; +40 K) if their carbon can become graphite, against 85 K for guessing their median. Many of the published ones are only upper bounds, and one is disputed. On the old cases, which are no test of the changes, it grew the metal in 19 of the 24 that did (RPBE in 4, and rev-vdW-DF2 in 2 if every adsorbate crowds every other), and wrongly in 3 of the 11 that didn't. It was off by 78 K (16%; +58 K) in 18 lowest reported temperatures of growth, against 47 K for guessing, and by 267 K (50%; +255 K) in 8 of decomposition, or 126 K (24%; +37 K) with graphite, against 86 K. Temperatures outside 50 to 650 °C count as those ends, and without graphite 9 of the 15 precursors didn't decompose below 650 °C. Most of the processes that grew the metal burn the ligands of Ru, Rh or Ir, and none confirms the model's growth from a chloride, or of a silicide or an aluminide. The model also missed our pass mark on published processes for Co, Cu, Ni, Pt, W and four nitrides, with no silicide or aluminide among them. They were listed beforehand, but the model was then changed after runs on closely related cycles, and a few weren't calculated. In rev-vdW-DF2 it grew the metal in 13 of 15 that did (7 if every adsorbate crowds every other, and 4 in RPBE), though two of those were only a Cu precursor's own decomposition. The count stayed at 13 until more of nitrogen's steps were added, which made it 14, but that came after these results had been seen, so the gain is no test. It grew the metal in just 2 of 12 more that had been set aside as poorer tests. It grew a conducting nitride in 2 of 10 that did, and only from 450 °C. Of 28 that gave an oxide, another nitride or nothing, it wrongly grew the conductor in 11 (4 with that crowding), and nothing in 14. With O₂ or O₃ as the only co-reactant, all 12 processes of Co, Cu, Ni and W really gave oxides, but it gave the metal in 7. It was off by a mean 122 K (23% of the absolute temperature; +89 K with its sign) in 11 lowest reported temperatures of growth, most of all on the nitrides, against 79 K for guessing their median. In 11 temperatures of decomposition, many only bounds and none on Cu or Ni, it was off by 264 K (51%; +264 K), or 135 K (26%; +84 K) with graphite, against 66 K. Those figures count as 650 °C the 2 that didn't grow below that, and the 7 that didn't decompose (1 with graphite)."], "members": [{"member": "Co(CH2CHCH2)(CO)3", "note": "No temperature can be given in RPBE. With shared crowding, 448 K. Any metal from the precursor by itself grows at this compound face's rates, though it would soon cover the face, so such growth may be false. The precursor's carbon has no sink in the model's main runs, so any that stays shuts the face, and limits the growth by assumption. A lack of deposition by the precursor alone, or a window's upper end, is therefore no sign that it's stable. In the other limit, if its carbon can also become graphite with no barrier, which may be too easy, the precursor alone first goes on depositing at 150 °C in rev-vdW-DF2. Only bare C atoms and chains become graphite, so any other fragments can jam the face, and delay that by over 100 K.", "rev-vdW-DF2": 423.0, "r²SCAN+rVV10": 473.0, "optB88-vdW": 398.0}, {"member": "Co(CO)3(NO)", "note": "No temperature can be given in rev-vdW-DF2, r²SCAN+rVV10 and optB88-vdW. Any metal from the precursor by itself grows at this compound face's rates, though it would soon cover the face, so such growth may be false. The precursor's carbon has no sink in the model's main runs, so any that stays shuts the face, and limits the growth by assumption. A lack of deposition by the precursor alone, or a window's upper end, is therefore no sign that it's stable. In the other limit, if its carbon can also become graphite with no barrier, which may be too easy, the precursor alone still stops up to 650 °C in rev-vdW-DF2. Other residues, or fragments that don't reach bare C, can still shut the face, so that is no sign of stability either. Near or below the simulated amounts of N*, DFT's layers rebuild the face or react, so their saturation is unsure, and a real face may go on reacting.", "RPBE": 848.0}, {"member": "Co(EtCp)2", "note": "No temperature can be given in RPBE. The precursor's carbon has no sink in the model's main runs, so any that stays shuts the face, and limits the growth by assumption. A lack of deposition by the precursor alone, or a window's upper end, is therefore no sign that it's stable. In the other limit, if its carbon can also become graphite with no barrier, which may be too easy, the precursor alone first goes on depositing at 550 °C in rev-vdW-DF2. Only bare C atoms and chains become graphite, so any other fragments can jam the face, and delay that by over 100 K.", "rev-vdW-DF2": 823.0, "r²SCAN+rVV10": 823.0, "optB88-vdW": 798.0}, {"member": "Co(Me-amd)2", "note": "No temperature can be given in RPBE. With shared crowding, 473 K. The precursor's carbon has no sink in the model's main runs, so any that stays shuts the face, and limits the growth by assumption. A lack of deposition by the precursor alone, or a window's upper end, is therefore no sign that it's stable. In the other limit, if its carbon can also become graphite with no barrier, which may be too easy, the precursor alone first goes on depositing at 150 °C in rev-vdW-DF2. Only bare C atoms and chains become graphite, so any other fragments can jam the face, and delay that by over 100 K. Each functional takes free Co(Me-amd)2 at its own lowest spin, with 1 unpaired electron in rev-vdW-DF2, but 3 in r²SCAN+rVV10. On the face they all began from rev-vdW-DF2's spin, so one that favours another may bind it too weakly, by up to several tenths of an eV.", "rev-vdW-DF2": 423.0, "r²SCAN+rVV10": 498.0, "optB88-vdW": 423.0}, {"member": "Co(acac)2", "note": "No temperature can be given in r²SCAN+rVV10 and RPBE. The precursor's carbon has no sink in the model's main runs, so any that stays shuts the face, and limits the growth by assumption. A lack of deposition by the precursor alone, or a window's upper end, is therefore no sign that it's stable. In the other limit, if its carbon can also become graphite with no barrier, which may be too easy, the precursor alone first goes on depositing at 600 °C in rev-vdW-DF2. Only bare C atoms and chains become graphite, so any other fragments can jam the face, and delay that by over 100 K. Each functional takes free Co(acac)2 at its own lowest spin, with 1 unpaired electron in rev-vdW-DF2, but 3 in r²SCAN+rVV10. On the face they all began from rev-vdW-DF2's spin, so one that favours another may bind it too weakly, by up to several tenths of an eV.", "rev-vdW-DF2": 873.0, "optB88-vdW": 923.0}, {"member": "Co(acac)3", "note": "No temperature can be given in RPBE. With shared crowding, 848 K. The precursor's carbon has no sink in the model's main runs, so any that stays shuts the face, and limits the growth by assumption. A lack of deposition by the precursor alone, or a window's upper end, is therefore no sign that it's stable. In the other limit, if its carbon can also become graphite with no barrier, which may be too easy, the precursor alone first goes on depositing at 550 °C in rev-vdW-DF2. Only bare C atoms and chains become graphite, so any other fragments can jam the face, and delay that by over 100 K.", "rev-vdW-DF2": 823.0, "r²SCAN+rVV10": 898.0, "optB88-vdW": 873.0}, {"member": "Co(iPr-amd)2", "note": "No temperature can be given in r²SCAN+rVV10 and RPBE. As the precursor lands, a ligand already lets go of much of its hold on the metal, so its binding includes that, and its first barriers aren't those of the whole molecule. Whether a search finds such a form is partly chance, and can make similar precursors' binding differ by over 2 eV. The precursor's carbon has no sink in the model's main runs, so any that stays shuts the face, and limits the growth by assumption. A lack of deposition by the precursor alone, or a window's upper end, is therefore no sign that it's stable. In the other limit, if its carbon can also become graphite with no barrier, which may be too easy, the precursor alone first goes on depositing at 475 °C in rev-vdW-DF2. Only bare C atoms and chains become graphite, so any other fragments can jam the face, and delay that by over 100 K. Each functional takes free Co(iPr-amd)2 at its own lowest spin, with 1 unpaired electron in rev-vdW-DF2, but 3 in r²SCAN+rVV10 and 3 in RPBE. On the face they all began from rev-vdW-DF2's spin, so one that favours another may bind it too weakly, by up to several tenths of an eV.", "rev-vdW-DF2": 748.0, "optB88-vdW": 723.0}, {"member": "Co(iPr-dad)2", "note": "No temperature can be given in RPBE. The precursor's carbon has no sink in the model's main runs, so any that stays shuts the face, and limits the growth by assumption. A lack of deposition by the precursor alone, or a window's upper end, is therefore no sign that it's stable. In the other limit, if its carbon can also become graphite with no barrier, which may be too easy, the precursor alone first goes on depositing at 475 °C in rev-vdW-DF2. Only bare C atoms and chains become graphite, so any other fragments can jam the face, and delay that by over 100 K.", "rev-vdW-DF2": 748.0, "r²SCAN+rVV10": 923.0, "optB88-vdW": 698.0}, {"member": "Co(tmeda)Cl2", "note": "No temperature can be given in RPBE. With shared crowding, 873 K. The precursor's carbon has no sink in the model's main runs, so any that stays shuts the face, and limits the growth by assumption. A lack of deposition by the precursor alone, or a window's upper end, is therefore no sign that it's stable. In the other limit, if its carbon can also become graphite with no barrier, which may be too easy, the precursor alone first goes on depositing at 500 °C in rev-vdW-DF2. Only bare C atoms and chains become graphite, so any other fragments can jam the face, and delay that by over 100 K.", "rev-vdW-DF2": 773.0, "r²SCAN+rVV10": 898.0, "optB88-vdW": 798.0}, {"member": "Co2(CO)8", "note": "Perhaps lower in optB88-vdW and RPBE. Any metal from the precursor by itself grows at this compound face's rates, though it would soon cover the face, so such growth may be false. The precursor's carbon has no sink in the model's main runs, so any that stays shuts the face, and limits the growth by assumption. A lack of deposition by the precursor alone, or a window's upper end, is therefore no sign that it's stable. In the other limit, if its carbon can also become graphite with no barrier, which may be too easy, the precursor alone first goes on depositing at 75 °C in rev-vdW-DF2. Only bare C atoms and chains become graphite, so any other fragments can jam the face, and delay that by over 100 K.", "rev-vdW-DF2": 348.0, "r²SCAN+rVV10": 373.0, "optB88-vdW": 323.0, "RPBE": 323.0}, {"member": "CoCp(CO)2", "note": "With shared crowding, 673 K. The precursor's carbon has no sink in the model's main runs, so any that stays shuts the face, and limits the growth by assumption. A lack of deposition by the precursor alone, or a window's upper end, is therefore no sign that it's stable. In the other limit, if its carbon can also become graphite with no barrier, which may be too easy, the precursor alone first goes on depositing at 350 °C in rev-vdW-DF2. Only bare C atoms and chains become graphite, so any other fragments can jam the face, and delay that by over 100 K.", "rev-vdW-DF2": 623.0, "r²SCAN+rVV10": 598.0, "optB88-vdW": 673.0, "RPBE": 648.0}, {"member": "CoCp2", "note": "No temperature can be given in RPBE. With shared crowding, 648 K. The precursor's carbon has no sink in the model's main runs, so any that stays shuts the face, and limits the growth by assumption. A lack of deposition by the precursor alone, or a window's upper end, is therefore no sign that it's stable. In the other limit, if its carbon can also become graphite with no barrier, which may be too easy, the precursor alone first goes on depositing at 325 °C in rev-vdW-DF2. Only bare C atoms and chains become graphite, so any other fragments can jam the face, and delay that by over 100 K.", "rev-vdW-DF2": 598.0, "r²SCAN+rVV10": 573.0, "optB88-vdW": 623.0}], "agreement": {"margin": 25.0, "all methods but RPBE": {"on_each_member's_sign": {"agree": 11, "disagree": 0}, "on_each_pair's_order": {"agree": 44, "disagree": 2, "too_close_to_tell": 9}}, "all methods": {"on_each_member's_sign": {"agree": 11, "disagree": 0}, "on_each_pair's_order": {"agree": 44, "disagree": 2, "too_close_to_tell": 9}}, "optB88-vdW against rev-vdW-DF2": {"on_each_member's_sign": {"agree": 11, "disagree": 0}, "on_each_pair's_order": {"agree": 47, "disagree": 0, "too_close_to_tell": 8}, "mean_difference": 4.55, "mean_absolute_difference_as_percent_of_the_mean_size": 4.9, "mean_absolute_difference_in_changes_between_members_as_percent_of_their_mean_size": 19.9}, "r²SCAN+rVV10 against rev-vdW-DF2": {"on_each_member's_sign": {"agree": 9, "disagree": 0}, "on_each_pair's_order": {"agree": 28, "disagree": 2, "too_close_to_tell": 6}, "mean_difference": 52.8, "mean_absolute_difference_as_percent_of_the_mean_size": 10.3, "mean_absolute_difference_in_changes_between_members_as_percent_of_their_mean_size": 36.7}, "RPBE against rev-vdW-DF2": {"on_each_member's_sign": {"agree": 2, "disagree": 0}, "on_each_pair's_order": {"agree": 1, "disagree": 0}, "mean_difference": 0.0, "mean_absolute_difference_as_percent_of_the_mean_size": 5.1, "mean_absolute_difference_in_changes_between_members_as_percent_of_their_mean_size": 18.2}}}, {"quantity": "the width of the film's window of self-limited growth up to 400 °C, in K (25 for each temperature in it)", "methods_and_checks": ["Our own mean-field simulations of thermal ALD on one face of the film, every 25 °C from 50 to 650 °C, with rate constants from plane-wave DFT: rev-vdW-DF2's structures and vibrations, and each functional's single points. Doses are 10 Pa of the precursor for 2 s and 100 Pa of each co-reactant for 10 s. optB88-vdW is close kin to rev-vdW-DF2, and RPBE has no dispersion, which can give a molecule a false barrier to landing. The model has only the film's own surface and buries free carbon only where a quantity says so, so it can miss the decomposition that ends a real window. It assumes that by-products never return, so that an uphill cycle can run, that a dose of Si or B limits itself, and that just one layer of a compound film can react in a cycle, and mixes freely. It also assumes that H and a co-reactant's own species don't crowd the precursor's, though in DFT's layers they do. Many windows rest on that, so a note gives rev-vdW-DF2's value with shared crowding where it differs. Each cycle has its own list of steps, whose choice can change a carbon-bearing precursor's growth hundreds of times, and decide whether there is any. A full layer can jam, since a step's products need their whole size in it, which can give a false lack of growth. Growth can be very sensitive to those sizes: making one residue 7% smaller cut one cycle's a hundredfold, and giving fragments that differ only in H their own sizes, in place of one, moved some onsets by over 200 K, in several functionals alike. Growth counts as the film's where it's near its composition, the precursor doesn't go on depositing with its residues, and no one foreign solid stays favoured, with over one atom a nm² of its foreign elements on the face, through all the doses (in unlimited growth, the precursor's) of the last cycle, or of most of the last ones where they swing. One usually is after some dose, so a real film may be impure. Growth doesn't count as self-limited where a longer dose of the precursor, or of a co-reactant with Al or Zn, was found to raise the deposit steeply, to several layers. All four functionals put every checked deposition from a halide, a carbonyl or RuO4 too far uphill, by about half of its enthalpy's mean size, so a lack of growth, or etching, may be false even where they agree. This model missed our pass mark against published processes (70% of each outcome right, and temperatures within 50 K, better than guessing their median and 75% in order). So did an earlier version, whose cases guided its changes. It ran at its own doses, on flat faces, and is fitted to no case, but wasn't built blind to any. Growth counted, self-limited or not, at any temperature that the paper tried, unless one foreign solid stayed favoured. The figures are rev-vdW-DF2's. Its new cases are too few for a pass. Of 6 processes that grew the metal, it grew it in 3, but all of those are just old cases with one more dose. In 6 that grew an oxide or a nitride, it grew no metal, but nothing else either. For 7 precursors, its temperatures of decomposition were a mean 219 K from the published ones (42% of the absolute temperature; +162 K with its sign), or 120 K (23%; +40 K) if their carbon can become graphite, against 85 K for guessing their median. Many of the published ones are only upper bounds, and one is disputed. On the old cases, which are no test of the changes, it grew the metal in 19 of the 24 that did (RPBE in 4, and rev-vdW-DF2 in 2 if every adsorbate crowds every other), and wrongly in 3 of the 11 that didn't. It was off by 78 K (16%; +58 K) in 18 lowest reported temperatures of growth, against 47 K for guessing, and by 267 K (50%; +255 K) in 8 of decomposition, or 126 K (24%; +37 K) with graphite, against 86 K. Temperatures outside 50 to 650 °C count as those ends, and without graphite 9 of the 15 precursors didn't decompose below 650 °C. Most of the processes that grew the metal burn the ligands of Ru, Rh or Ir, and none confirms the model's growth from a chloride, or of a silicide or an aluminide. The model also missed our pass mark on published processes for Co, Cu, Ni, Pt, W and four nitrides, with no silicide or aluminide among them. They were listed beforehand, but the model was then changed after runs on closely related cycles, and a few weren't calculated. In rev-vdW-DF2 it grew the metal in 13 of 15 that did (7 if every adsorbate crowds every other, and 4 in RPBE), though two of those were only a Cu precursor's own decomposition. The count stayed at 13 until more of nitrogen's steps were added, which made it 14, but that came after these results had been seen, so the gain is no test. It grew the metal in just 2 of 12 more that had been set aside as poorer tests. It grew a conducting nitride in 2 of 10 that did, and only from 450 °C. Of 28 that gave an oxide, another nitride or nothing, it wrongly grew the conductor in 11 (4 with that crowding), and nothing in 14. With O₂ or O₃ as the only co-reactant, all 12 processes of Co, Cu, Ni and W really gave oxides, but it gave the metal in 7. It was off by a mean 122 K (23% of the absolute temperature; +89 K with its sign) in 11 lowest reported temperatures of growth, most of all on the nitrides, against 79 K for guessing their median. In 11 temperatures of decomposition, many only bounds and none on Cu or Ni, it was off by 264 K (51%; +264 K), or 135 K (26%; +84 K) with graphite, against 66 K. Those figures count as 650 °C the 2 that didn't grow below that, and the 7 that didn't decompose (1 with graphite)."], "members": [{"member": "Co(CH2CHCH2)(CO)3", "note": "Any metal from the precursor by itself grows at this compound face's rates, though it would soon cover the face, so such growth may be false. The precursor's carbon has no sink in the model's main runs, so any that stays shuts the face, and limits the growth by assumption. A lack of deposition by the precursor alone, or a window's upper end, is therefore no sign that it's stable. In the other limit, if its carbon can also become graphite with no barrier, which may be too easy, the precursor alone first goes on depositing at 150 °C in rev-vdW-DF2. Only bare C atoms and chains become graphite, so any other fragments can jam the face, and delay that by over 100 K.", "rev-vdW-DF2": 0.0, "r²SCAN+rVV10": 0.0, "optB88-vdW": 0.0, "RPBE": 0.0}, {"member": "Co(CO)3(NO)", "note": "Any metal from the precursor by itself grows at this compound face's rates, though it would soon cover the face, so such growth may be false. The precursor's carbon has no sink in the model's main runs, so any that stays shuts the face, and limits the growth by assumption. A lack of deposition by the precursor alone, or a window's upper end, is therefore no sign that it's stable. In the other limit, if its carbon can also become graphite with no barrier, which may be too easy, the precursor alone still stops up to 650 °C in rev-vdW-DF2. Other residues, or fragments that don't reach bare C, can still shut the face, so that is no sign of stability either. Growth counts as self-limited at 275 to 300 °C in RPBE, though it's unlimited at a lower temperature. Only thresholds tell the two apart, so it may still rise in step with the dose. At 275 °C in rev-vdW-DF2; 275 °C in optB88-vdW the cycles don't settle, but swing, and their mean is given. Such swings need the model's uniform layer, and may not be real. Near or below the simulated amounts of N*, DFT's layers rebuild the face or react, so their saturation is unsure, and a real face may go on reacting.", "rev-vdW-DF2": 0.0, "r²SCAN+rVV10": 0.0, "optB88-vdW": 0.0, "RPBE": 0.0}, {"member": "Co(EtCp)2", "note": "The precursor's carbon has no sink in the model's main runs, so any that stays shuts the face, and limits the growth by assumption. A lack of deposition by the precursor alone, or a window's upper end, is therefore no sign that it's stable. In the other limit, if its carbon can also become graphite with no barrier, which may be too easy, the precursor alone first goes on depositing at 550 °C in rev-vdW-DF2. Only bare C atoms and chains become graphite, so any other fragments can jam the face, and delay that by over 100 K.", "rev-vdW-DF2": 0.0, "r²SCAN+rVV10": 0.0, "optB88-vdW": 0.0, "RPBE": 0.0}, {"member": "Co(Me-amd)2", "note": "The precursor's carbon has no sink in the model's main runs, so any that stays shuts the face, and limits the growth by assumption. A lack of deposition by the precursor alone, or a window's upper end, is therefore no sign that it's stable. In the other limit, if its carbon can also become graphite with no barrier, which may be too easy, the precursor alone first goes on depositing at 150 °C in rev-vdW-DF2. Only bare C atoms and chains become graphite, so any other fragments can jam the face, and delay that by over 100 K. Each functional takes free Co(Me-amd)2 at its own lowest spin, with 1 unpaired electron in rev-vdW-DF2, but 3 in r²SCAN+rVV10. On the face they all began from rev-vdW-DF2's spin, so one that favours another may bind it too weakly, by up to several tenths of an eV.", "rev-vdW-DF2": 0.0, "r²SCAN+rVV10": 0.0, "optB88-vdW": 0.0, "RPBE": 0.0}, {"member": "Co(acac)2", "note": "The precursor's carbon has no sink in the model's main runs, so any that stays shuts the face, and limits the growth by assumption. A lack of deposition by the precursor alone, or a window's upper end, is therefore no sign that it's stable. In the other limit, if its carbon can also become graphite with no barrier, which may be too easy, the precursor alone first goes on depositing at 600 °C in rev-vdW-DF2. Only bare C atoms and chains become graphite, so any other fragments can jam the face, and delay that by over 100 K. Each functional takes free Co(acac)2 at its own lowest spin, with 1 unpaired electron in rev-vdW-DF2, but 3 in r²SCAN+rVV10. On the face they all began from rev-vdW-DF2's spin, so one that favours another may bind it too weakly, by up to several tenths of an eV.", "rev-vdW-DF2": 0.0, "r²SCAN+rVV10": 0.0, "optB88-vdW": 0.0, "RPBE": 0.0}, {"member": "Co(acac)3", "note": "The precursor's carbon has no sink in the model's main runs, so any that stays shuts the face, and limits the growth by assumption. A lack of deposition by the precursor alone, or a window's upper end, is therefore no sign that it's stable. In the other limit, if its carbon can also become graphite with no barrier, which may be too easy, the precursor alone first goes on depositing at 550 °C in rev-vdW-DF2. Only bare C atoms and chains become graphite, so any other fragments can jam the face, and delay that by over 100 K.", "rev-vdW-DF2": 0.0, "r²SCAN+rVV10": 0.0, "optB88-vdW": 0.0, "RPBE": 0.0}, {"member": "Co(iPr-amd)2", "note": "As the precursor lands, a ligand already lets go of much of its hold on the metal, so its binding includes that, and its first barriers aren't those of the whole molecule. Whether a search finds such a form is partly chance, and can make similar precursors' binding differ by over 2 eV. The precursor's carbon has no sink in the model's main runs, so any that stays shuts the face, and limits the growth by assumption. A lack of deposition by the precursor alone, or a window's upper end, is therefore no sign that it's stable. In the other limit, if its carbon can also become graphite with no barrier, which may be too easy, the precursor alone first goes on depositing at 475 °C in rev-vdW-DF2. Only bare C atoms and chains become graphite, so any other fragments can jam the face, and delay that by over 100 K. Each functional takes free Co(iPr-amd)2 at its own lowest spin, with 1 unpaired electron in rev-vdW-DF2, but 3 in r²SCAN+rVV10 and 3 in RPBE. On the face they all began from rev-vdW-DF2's spin, so one that favours another may bind it too weakly, by up to several tenths of an eV.", "rev-vdW-DF2": 0.0, "r²SCAN+rVV10": 0.0, "optB88-vdW": 0.0, "RPBE": 0.0}, {"member": "Co(iPr-dad)2", "note": "The precursor's carbon has no sink in the model's main runs, so any that stays shuts the face, and limits the growth by assumption. A lack of deposition by the precursor alone, or a window's upper end, is therefore no sign that it's stable. In the other limit, if its carbon can also become graphite with no barrier, which may be too easy, the precursor alone first goes on depositing at 475 °C in rev-vdW-DF2. Only bare C atoms and chains become graphite, so any other fragments can jam the face, and delay that by over 100 K.", "rev-vdW-DF2": 0.0, "r²SCAN+rVV10": 0.0, "optB88-vdW": 0.0, "RPBE": 0.0}, {"member": "Co(tmeda)Cl2", "note": "The precursor's carbon has no sink in the model's main runs, so any that stays shuts the face, and limits the growth by assumption. A lack of deposition by the precursor alone, or a window's upper end, is therefore no sign that it's stable. In the other limit, if its carbon can also become graphite with no barrier, which may be too easy, the precursor alone first goes on depositing at 500 °C in rev-vdW-DF2. Only bare C atoms and chains become graphite, so any other fragments can jam the face, and delay that by over 100 K.", "rev-vdW-DF2": 0.0, "r²SCAN+rVV10": 0.0, "optB88-vdW": 0.0, "RPBE": 0.0}, {"member": "Co2(CO)8", "note": "Any metal from the precursor by itself grows at this compound face's rates, though it would soon cover the face, so such growth may be false. The precursor's carbon has no sink in the model's main runs, so any that stays shuts the face, and limits the growth by assumption. A lack of deposition by the precursor alone, or a window's upper end, is therefore no sign that it's stable. In the other limit, if its carbon can also become graphite with no barrier, which may be too easy, the precursor alone first goes on depositing at 75 °C in rev-vdW-DF2. Only bare C atoms and chains become graphite, so any other fragments can jam the face, and delay that by over 100 K.", "rev-vdW-DF2": 0.0, "r²SCAN+rVV10": 0.0, "optB88-vdW": 0.0, "RPBE": 0.0}, {"member": "CoCl2", "note": "For this halide the functionals may err downhill. rev-vdW-DF2's enthalpy of 1/2 [CoCl2]2(g) → Co(s) + Cl2(g) at 25 °C is 0.99 eV, 40% under ωB97M-V's 1.66 (which uses the metal's measured sublimation), and optB88-vdW's is near it. So their growth, above all by the precursor alone, may be false or begin too cold. Any metal from the precursor by itself grows at this compound face's rates, though it would soon cover the face, so such growth may be false. In rev-vdW-DF2 CoCl2's dose is over 10,000 times its vapour pressure at 50 to 225 °C, so it would probably just condense there. The model doesn't let it, so any growth there may be false. At 225 to 250 °C in r²SCAN+rVV10; 350 to 400 °C in RPBE the cycles don't settle, but swing, and their mean is given. Such swings need the model's uniform layer, and may not be real. In rev-vdW-DF2 at 225 to 400 °C a dose converts or removes nearly all of the main solid in the one layer within reach, so with a deeper reach it might go on.", "rev-vdW-DF2": 0.0, "r²SCAN+rVV10": 0.0, "optB88-vdW": 0.0, "RPBE": 0.0}, {"member": "CoCp(CO)2", "note": "The precursor's carbon has no sink in the model's main runs, so any that stays shuts the face, and limits the growth by assumption. A lack of deposition by the precursor alone, or a window's upper end, is therefore no sign that it's stable. In the other limit, if its carbon can also become graphite with no barrier, which may be too easy, the precursor alone first goes on depositing at 350 °C in rev-vdW-DF2. Only bare C atoms and chains become graphite, so any other fragments can jam the face, and delay that by over 100 K.", "rev-vdW-DF2": 0.0, "r²SCAN+rVV10": 0.0, "optB88-vdW": 0.0, "RPBE": 0.0}, {"member": "CoCp2", "note": "The precursor's carbon has no sink in the model's main runs, so any that stays shuts the face, and limits the growth by assumption. A lack of deposition by the precursor alone, or a window's upper end, is therefore no sign that it's stable. In the other limit, if its carbon can also become graphite with no barrier, which may be too easy, the precursor alone first goes on depositing at 325 °C in rev-vdW-DF2. Only bare C atoms and chains become graphite, so any other fragments can jam the face, and delay that by over 100 K.", "rev-vdW-DF2": 0.0, "r²SCAN+rVV10": 0.0, "optB88-vdW": 0.0, "RPBE": 0.0}, {"member": "CoH(PF3)4", "note": "Any metal from the precursor by itself grows at this compound face's rates, though it would soon cover the face, so such growth may be false. AlF leaves as fast as its vapour pressure in the model allows at 275 °C in rev-vdW-DF2; 250 °C in optB88-vdW. That rate is an upper bound, and the pressure can be several powers of ten off, so any etching, onset or end of growth there is unsure.", "rev-vdW-DF2": 0.0, "r²SCAN+rVV10": 0.0, "optB88-vdW": 0.0, "RPBE": 0.0}], "agreement": {"margin": 25.0, "all methods but RPBE": {"on_each_member's_sign": {"agree": 0, "disagree": 0, "too_close_to_tell": 14}, "on_each_pair's_order": {"agree": 0, "disagree": 0, "too_close_to_tell": 91}}, "all methods": {"on_each_member's_sign": {"agree": 0, "disagree": 0, "too_close_to_tell": 14}, "on_each_pair's_order": {"agree": 0, "disagree": 0, "too_close_to_tell": 91}}, "r²SCAN+rVV10 against rev-vdW-DF2": {"on_each_member's_sign": {"agree": 0, "disagree": 0, "too_close_to_tell": 14}, "on_each_pair's_order": {"agree": 0, "disagree": 0, "too_close_to_tell": 91}, "mean_difference": 0.0, "mean_absolute_difference_as_percent_of_the_mean_size": null, "mean_absolute_difference_in_changes_between_members_as_percent_of_their_mean_size": null}, "optB88-vdW against rev-vdW-DF2": {"on_each_member's_sign": {"agree": 0, "disagree": 0, "too_close_to_tell": 14}, "on_each_pair's_order": {"agree": 0, "disagree": 0, "too_close_to_tell": 91}, "mean_difference": 0.0, "mean_absolute_difference_as_percent_of_the_mean_size": null, "mean_absolute_difference_in_changes_between_members_as_percent_of_their_mean_size": null}, "RPBE against rev-vdW-DF2": {"on_each_member's_sign": {"agree": 0, "disagree": 0, "too_close_to_tell": 14}, "on_each_pair's_order": {"agree": 0, "disagree": 0, "too_close_to_tell": 91}, "mean_difference": 0.0, "mean_absolute_difference_as_percent_of_the_mean_size": null, "mean_absolute_difference_in_changes_between_members_as_percent_of_their_mean_size": null}}}]}